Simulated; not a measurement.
{"property": "segregation of a dopant, solute or vacancy to a planar fault", "host": "AlP", "host_structure": "zinc-blende", "fault": "intrinsic stacking fault on (1 1 1)", "guest": "Ca on a site of Al, at a charge of −1", "series": ["Guests on sites of Al at the intrinsic stacking fault on (1 1 1) in zinc-blende AlP"], "definition": "A segregation energy is that of the cell with the guest at a site, less that with it at the reference, 12.3 Å from the fault's middle. A negative one means that the fault binds the guest. The cell has a uniform background of opposite charge, and no free carriers. The record is for this charge alone, which needn't be the stable one. The fault is polar: in r²SCAN an electron's potential energy steps by +0.069 eV across it, as the height rises towards the cation face. So a negative guest lies 0.069 eV higher anywhere above the fault, until free carriers screen the step. Its energies are shifted to count from the crystal on the other side, with the repeated cell's own field taken out. Every method takes r²SCAN's step, so they agree more than they otherwise would. ", "method": "r²SCAN in VASP 6.6.1, with plane waves and PAW, in a fixed periodic cell of 192 sites, in which the faults lie 25 Å apart and the guest 13.4 Å from its images. The learned potential PET-MAD, which knows no charge, relaxed 24 starts, with the guest or its neighbours pushed off each site. r²SCAN relaxed every atom, from each ideal site, shaken and without symmetry. It took the PAW files P, Al and Ca_sv, and our own optimiser moved the atoms. Any Bader charges are critic2's, on VASP's grid, and any moments are within the PAW spheres. The plane waves had a cutoff of 350 eV, with Gaussian smearing of 0.01 eV, and energies are taken to zero width. The k-mesh was 2×2×1, shifted off Γ. Each final structure was run with and without spin, unless it had closed shells and a gap of over 0.4 eV, and the lower state kept. HSE06 and PBEsol repeated the main sites as single points on r²SCAN's structures, at 350 and 350 eV. The structures were scaled by 1.000 for PBEsol, which brings the pure host to that functional's own volume. HSE06 began from r²SCAN's spin, at the one k-point (¼, ¼, ¼) and with a coarser grid for the orbitals, and its energies add r²SCAN's change from those to its own mesh and grid. There is no spin–orbit coupling, and no vibration or temperature. Neighbours are listed out to 2.89 Å, or to 1.22 times the nearest one's distance if that is more. The clean fault's and the perfect crystal's values are from smaller cells, with their own meshes and cutoffs. VASP's warning BRMIX is harmless where it comes from starting a charged cell with neutral atoms' densities.", "known_errors": "No segregation energy has been checked against a measurement. Wider or longer cells moved ten guests' energies by 0.003 eV (3%) on average, and at most by 0.019. A search with about three times the starts, and harder shakes, changed one of 32 cases drawn at random by over 0.01 eV: an interstitial H, by 0.08. None of those guests had a lone pair. Any checks and tests that are quoted were made in another program, our DFT code, on like cells. On 33 cases in semiconductors, the two programs' segregation energies differed on average by 0.005 eV (2%) in r²SCAN and 0.004 (2%) in HSE06, and at most by 0.04 of 1.5 eV.", "segregation_energy_on_the_site_nearest_the_fault's_middle_eV": {"r2SCAN": -0.144, "HSE06": -0.13, "PBEsol": -0.116}, "agreement": "The methods agree on the sign. They span 0.028, or 22% of their mean size.", "sites": [{"height_ang": 0.4, "segregation_energy_eV": {"r2SCAN": -0.144, "HSE06": -0.13, "PBEsol": -0.116}, "r2SCAN": {"without_the_guest": {"stacking": "hexagonal", "neighbours_ang": "3 P at 2.371, 1 P at 2.377"}, "neighbours_ang": "3 P at 2.685, 1 P at 2.714", "move_off_the_site_ang": 0.11, "bader_charge_e": 1.4, "gap_on_a_mesh_that_misses_the_band_edges_eV": 1.86}}, {"height_ang": -2.77, "segregation_energy_eV": {"r2SCAN": -0.036, "HSE06": -0.04, "PBEsol": -0.035}, "r2SCAN": {"without_the_guest": {"stacking": "hexagonal", "neighbours_ang": "3 P at 2.371, 1 P at 2.377"}, "neighbours_ang": "4 P at 2.677", "move_off_the_site_ang": 0.03, "bader_charge_e": 1.4, "gap_on_a_mesh_that_misses_the_band_edges_eV": 1.93}}, {"height_ang": 3.56, "segregation_energy_eV": {"r2SCAN": -0.08}, "r2SCAN": {"without_the_guest": {"stacking": "cubic", "neighbours_ang": "4 P at 2.369"}, "neighbours_ang": "3 P at 2.683, 1 P at 2.712", "move_off_the_site_ang": 0.11, "bader_charge_e": 1.4, "gap_on_a_mesh_that_misses_the_band_edges_eV": 1.86}}, {"height_ang": -5.94, "segregation_energy_eV": {"r2SCAN": -0.001}, "r2SCAN": {"without_the_guest": {"stacking": "cubic", "neighbours_ang": "4 P at 2.369"}, "neighbours_ang": "4 P at 2.675", "move_off_the_site_ang": 0.03, "bader_charge_e": 1.4, "gap_on_a_mesh_that_misses_the_band_edges_eV": 1.96}}, {"height_ang": 9.88, "segregation_energy_eV": {"r2SCAN": 0.068}, "r2SCAN": {"without_the_guest": {"stacking": "cubic", "neighbours_ang": "4 P at 2.369"}, "neighbours_ang": "4 P at 2.676", "move_off_the_site_ang": 0.04, "bader_charge_e": 1.4, "gap_on_a_mesh_that_misses_the_band_edges_eV": 1.95}}, {"height_ang": -12.26, "role": "the reference", "stands_at_eV": 0.0, "r2SCAN": {"without_the_guest": {"stacking": "cubic", "neighbours_ang": "4 P at 2.369"}, "neighbours_ang": "4 P at 2.676", "move_off_the_site_ang": 0.04, "bader_charge_e": 1.4, "gap_on_a_mesh_that_misses_the_band_edges_eV": 1.99}}], "clean_fault_r2SCAN": {"energy_mJ_per_m2": 22.9, "expansion_along_the_normal_ang": 0.022, "volume_for_each_site_ang3": 20.5}, "perfect_crystal_r2SCAN": {"space_group": "F-43m (216)", "unstrained_cell_to_which_the_indices_refer": {"a_ang": 5.472, "b_ang": 5.472, "c_ang": 5.472, "alpha": 90.0, "beta": 90.0, "gamma": 90.0}, "bulk_modulus_at_fixed_shape_and_sites_GPa": 91, "unstrained_gap_on_its_own_denser_mesh_eV": 1.92}, "structures_r2SCAN": {"about": "The atoms are those nearest the guest, in Å from it, with z along the fault's normal.", "cell_ang": [[11.608, -6.702, 0.0], [0.0, 13.404, 0.0], [0.0, 0.0, 25.297]], "at_a_height_of_0.4_ang": ["Ca 0.000 0.000 0.000", "P -2.220 -1.284 -0.795", "P 0.003 2.565 -0.795", "P 2.222 -1.281 -0.793", "P 0.003 -0.001 2.714", "P 0.004 0.000 -3.801", "Al -1.981 -1.146 -3.088", "Al 0.004 2.292 -3.088", "Al 1.989 -1.146 -3.087", "Al -3.930 -0.024 0.101", "Al -1.943 3.416 0.101", "Al -1.982 -3.396 0.101", "Al 1.950 3.416 0.101", "Al 1.989 -3.395 0.101", "Al 3.936 -0.023 0.101", "Al -1.933 -1.119 3.320", "Al 0.003 2.234 3.320", "Al 1.939 -1.119 3.319"], "at_the_reference": ["Ca 0.000 0.000 0.000", "P 2.169 1.252 -0.938", "P -0.001 -2.506 -0.938", "P -2.171 1.252 -0.938", "P 0.000 -0.002 2.678", "Al -0.001 2.251 3.186", "Al 1.950 -1.128 3.186", "Al -1.952 -1.128 3.186", "Al 1.979 3.380 -0.061", "Al 3.918 0.024 -0.062", "Al 1.937 -3.407 -0.062", "Al -1.983 3.380 -0.061", "Al -1.939 -3.406 -0.062", "Al -3.920 0.024 -0.062", "Al 1.979 1.143 -3.238", "Al -0.001 -2.286 -3.237", "Al -1.982 1.143 -3.238"]}, "run_times": ["r²SCAN relaxation of the perfect crystal, in VASP (2 atoms): 87 s on 16 vCPUs (Intel Xeon).", "r²SCAN relaxation of a fault, with single points of it and of the perfect crystal, in VASP, 2 runs (16 to 28 atoms): 332 to 987 s each on 32 vCPUs (AMD EPYC, Intel Xeon).", "a search of a guest's sites and forms on the learned potential PET-MAD (192 atoms): 122 s on 16 vCPUs (AMD EPYC).", "r²SCAN runs of the wide cell without a guest, in VASP, 2 runs (192 atoms): 425 to 2,170 s each on 32 vCPUs (AMD EPYC, Intel Xeon).", "r²SCAN relaxation and single point of a guest at one site, in VASP, 6 runs (192 atoms): 1,168 to 2,108 s each on 32 vCPUs (AMD EPYC).", "HSE06 single points on r²SCAN's structures, in VASP, 3 runs (192 atoms): 1,032 to 1,324 s each on 32 vCPUs (AMD EPYC).", "PBEsol search for the perfect crystal's volume, in VASP (2 atoms): 7 s on 16 vCPUs (Intel Xeon).", "PBEsol single points on r²SCAN's structures, in VASP, 3 runs (192 atoms): 205 to 240 s each on 32 vCPUs (AMD EPYC, Intel Xeon)."]}